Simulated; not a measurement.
{"property": "energy of slip along a plane", "host": "Hf", "host_structure": "hcp", "slip": "slip by 1/3[-1 2 -1 0] on (1 0 -1 0)", "condition": "−3% of normal strain", "series": ["The slip by 1/3[-1 2 -1 0] on (1 0 -1 0) in hcp Hf, by normal strain"], "definition": "It's the generalised stacking-fault energy: the excess over the perfect crystal, for each unit of area, as the crystal above a plane slips on that below. Its highest value is the unstable fault energy, and isn't a dislocation's Peierls barrier. On the straight path the atoms and the cell relax only along the normal. Its second half mirrors its first. No atom relaxes along the vector, and the plane keeps its smallest cell, so a lower route may exist. The strain lies along the normal, with the plane's lattice held. Every functional's energy is at r²SCAN's constant normal stress, and counts the work done against that, which is most of the strain's effect, so their agreement on it says little.", "method": "r²SCAN, with plane waves and PAW, in a leaning periodic cell of 16 atoms with no vacuum, and one slip plane in its 21 Å. The learned potential PET-MAD mapped 121 shifts, up to 1.1 Å to either side of the straight path, in the unstrained neutral crystal. It found no route over 4% lower, and r²SCAN's top fell by under 2% when it was shaken and freed sideways. The plane waves faded out smoothly about a cutoff of 330 eV, with Gaussian smearing of 0.2 eV, and energies are taken to zero width. It was relaxed on 14×9×2 k-points, and its energy is on 27×17×4. The DFT code's search for lower electronic states ran on each final structure, and included magnetic ones. PBEsol, RPBE and LDA repeated the highest points as single points on r²SCAN's structures, at 300, 300 and 300 eV. The structures were scaled by 0.989 for PBEsol, 1.012 for RPBE and 0.977 for LDA, which brings the pure host to that functional's own volume. There is no spin–orbit coupling, and no vibration or temperature. Neighbours are listed out to 3.81 Å, or to 1.22 times the nearest one's distance if that is more.", "known_errors": "The energy of slip hasn't been checked against measurements. Cells half as long again moved six curves' tops by 0.3% on average. A search on a wider grid, with about four times the points, found no lower unbroken path for any of 20 curves drawn at random. The effect of strain or of carriers hasn't been checked against measurements.", "geometry_r2SCAN": {"vector_in_the_printed_cells_ang": [-3.198, 0.0, 0.0], "its_length_ang": 3.198, "gap_between_the_atomic_planes_ang": 1.834}, "straight_path": {"highest_energy_mJ_per_m2": {"r2SCAN": 507, "PBEsol": 462, "RPBE": 498, "LDA": 426}, "agreement": "The methods agree on the sign. They span 81, or 17% of their mean size.", "its_share_of_the_vector": 0.42, "steepest_slope_r2SCAN_GPa": 6.4, "curve_r2SCAN": {"share_of_the_vector": [0.083, 0.167, 0.25, 0.333, 0.417, 0.5], "energy_mJ_per_m2": [70.6, 231, 375, 483, 507, 499], "restoring_stress_GPa": [4.85, 6.02, 5.06, 2.32, -0.12, 0.0], "expansion_along_the_normal_ang": [0.01, 0.05, 0.11, 0.15, 0.17, 0.18], "shortest_distance_across_the_plane_ang": ["Hf–Hf 3.02", "Hf–Hf 2.96", "Hf–Hf 2.94", "Hf–Hf 2.91", "Hf–Hf 2.88", "Hf–Hf 2.87"]}, "at_the_highest_point_r2SCAN": {"on_the_coarser_mesh_mJ_per_m2": 507, "nearest_inequivalent_atoms": [{"element": "Hf", "height_ang": -4.57, "neighbours_ang": "2 Hf at 3.048, 2 Hf at 3.085, 2 Hf at 3.111, 4 Hf at 3.132, 2 Hf at 3.199"}, {"element": "Hf", "height_ang": -3.63, "neighbours_ang": "2 Hf at 3.018, 4 Hf at 3.132, 2 Hf at 3.150, 2 Hf at 3.174, 2 Hf at 3.199"}, {"element": "Hf", "height_ang": -1.98, "neighbours_ang": "1 Hf at 2.878, 2 Hf at 3.018, 2 Hf at 3.048, 4 Hf at 3.179, 2 Hf at 3.199"}, {"element": "Hf", "height_ang": -0.89, "neighbours_ang": "1 Hf at 2.878, 2 Hf at 3.174, 4 Hf at 3.179, 2 Hf at 3.199, 2 Hf at 3.364, 2 Hf at 3.608"}], "cell_ang": [[3.199, 0.0, 0.0], [0.0, 5.047, 0.0], [-1.333, 0.0, 21.666]], "atoms_ang": ["Hf 0.000 3.785 0.910", "Hf 1.599 1.262 1.779", "Hf 1.599 3.785 3.594", "Hf 0.000 1.262 4.488", "Hf 0.000 3.785 6.262", "Hf 1.599 1.262 7.202", "Hf 1.599 3.785 8.857", "Hf 0.000 1.262 9.943", "Hf 1.866 3.785 11.723", "Hf 0.266 1.262 12.809", "Hf 0.266 3.785 14.464", "Hf 1.866 1.262 15.404", "Hf 1.866 3.785 17.178", "Hf 0.266 1.262 18.072", "Hf 0.266 3.785 19.887", "Hf 1.866 1.262 20.756"]}}, "perfect_crystal_r2SCAN": {"space_group": "P6_3/mmc (194)", "unstrained_cell_to_which_the_indices_refer": {"a_ang": 3.198, "b_ang": 3.198, "c_ang": 5.047, "alpha": 90.0, "beta": 90.0, "gamma": 120.0}, "bulk_modulus_at_fixed_shape_and_sites_GPa": 110, "stress_xx_yy_zz_GPa_tension_positive": [-2.4, -2.0, -6.1], "atoms": [{"element": "Hf", "neighbours_ang": "4 Hf at 3.107, 2 Hf at 3.120, 4 Hf at 3.127, 2 Hf at 3.199"}]}, "run_times": ["r²SCAN relaxation of the perfect crystal, in the DFT code (2 atoms): 20 s on 8 vCPUs (AMD EPYC).", "a search of paths of slip on the learned potential PET-MAD (10 atoms): 21 s on 16 vCPUs (AMD EPYC).", "r²SCAN single points of the perfect crystal, in the DFT code (16 atoms): 557 s on 8 vCPUs (AMD EPYC).", "r²SCAN relaxations and single points along a slip, in the DFT code (16 atoms): 2,264 s on 16 vCPUs (Intel Xeon 6975P-C).", "r²SCAN relaxations and single points along a slip, in the DFT code, in which at least one calculation stopped for want of memory (16 atoms): 483 s on 16 vCPUs (AMD EPYC).", "PBEsol search for the perfect crystal's volume, in the DFT code (2 atoms): 12 s on 8 vCPUs (Intel Xeon).", "PBEsol single points on r²SCAN's structures, in the DFT code (16 atoms): 321 s on 16 vCPUs (Intel Xeon).", "RPBE search for the perfect crystal's volume, in the DFT code (2 atoms): 15 s on 8 vCPUs (Intel Xeon).", "RPBE single points on r²SCAN's structures, in the DFT code (16 atoms): 280 s on 16 vCPUs (AMD EPYC 9755).", "LDA search for the perfect crystal's volume, in the DFT code (2 atoms): 11 s on 8 vCPUs (Intel Xeon).", "LDA single points on r²SCAN's structures, in the DFT code (16 atoms): 281 s on 16 vCPUs (Intel Xeon)."]}